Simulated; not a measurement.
{"property": "local vibrational modes of a defect", "host": "silicon", "formula": "Si", "defect": "N on a site of Si paired with Sn on a site of Si", "symbol": "N_Si–Sn_Si", "charge": "0", "space_group_of_the_host": "Fd-3m", "series": ["Local modes of N on a site of Si paired with another defect, in silicon", "Local modes of N_Si–Sn_Si in silicon, by charge", "Local modes of N_Si–Sn_Si(0) across hosts"], "method": "Every value is calculated by DFT, and not measured, in the plane-wave PAW program VASP 6.6.1, and is in the meta-GGA r²SCAN unless it's under another method's name. The cell has 216 sites, on the lattice of r²SCAN in our DFT code, with one mean-value k-point, a cutoff of 500 eV and the PAW files N_GW_new, Si and Sn_d. Each run began with a rough one in PBEsol. The form and spin that it starts from were the lowest at this charge in HSE06, in a search of many sites, shapes and spins in our DFT code, on an earlier build, in which this charge is stable for some Fermi levels. That leaves out states whose carrier spreads into the host's bands. Such a search misses a lower form in about 4% of cases. r²SCAN relaxed that start, and moved the light atom (N#1) by ±0.02 Å along three axes. The other force constants began as the perfect supercell's in r²SCAN, with guessed springs for new bonds. Those that a local mode needs were then calculated, by further moves along it, until at least 95% of it lay along calculated moves. That analysis is by our own code. To compare methods, r²SCAN, the screened hybrid HSE06 and the GGAs PBEsol and RPBE were each set to relax the defect in a cell of 64 sites with one k-point, and to move it there along the highest of those modes, up to three (only the highest of a degenerate set), allowing for a small change in their shape. All keep that one lattice. Each method's own would change its values. There is no dispersion term, spin–orbit coupling, temperature or zero-point expansion of the lattice.", "lab_check": "For modes of heavier atoms, r²SCAN passed a check against 45 measured lines in semiconductors, with none in an oxide. It found no mode for one. Its harmonic values of the rest were 2.0% off on average and 9% at worst, and its changes between defects in one host were 8% off, with the right sign in 269 of the 270 that were over 3%. HSE06 was about 2% off, and PBEsol and RPBE 3 to 4% too low. Over both H and heavier atoms, 45 isotope shifts were 4.6% off. Most of the measured lines were read in abstracts, reviews and tables, and no mode in a gap of the host's bands was among them.", "known_error": "In four defects in silicon, a 2×2×2 k-mesh changed the local modes in this cell by at most 1.3%. But it changed the two of H beside Pt by 6% and 25%, and H beside Ag didn't converge on it, so a defect with a deep level and a soft bond can be much further off. Harder PAW files at 950 eV changed 115 defects' modes by 0.5% on average and 7% at most. Moving every atom changed three defects' by at most 0.2%. A mode near a band's edge can count as local in one cell and not in another, and one can be missed if it's weakly localised, above all in a gap, or if it lies mostly on a displaced neighbour. Under 1,000 cm⁻¹ HSE06's values, which come from its forces, are now and then rough. ", "definitions": "A local mode here lies outside the perfect crystal's phonon bands (over 1% above their top, or in a gap and 2.5% clear of them), and has at least 30% of its kinetic energy on the light atoms and their neighbours. The defect's other atoms may have modes of their own, which are given apart, and only where they were calculated and lie over 2% above the bands. The point group is that of the atoms within about 3 Å of the defect, to 0.05 Å. Modes that it makes degenerate are given as one, at their mean, since the cell's shape and its k-points can split them, and can lower the point group too. Wavenumbers are harmonic unless they're called anharmonic, and are for each element's commonest isotope. Whether a mode shows in infrared absorption or Raman scattering isn't calculated. A light atom's force constants and own wavenumbers are with every other atom held, along its three principal axes, and aren't lines of a spectrum. Its quartiles are those of the wavenumbers among which its kinetic energy along that axis is shared once all atoms move. Inside the host's bands these are rough, since they rest mostly on the perfect crystal's force constants, and are no sharp lines. A small v is a vacancy.", "notes": ["PBEsol has no values, as by our test it relaxed to another structure, or put the unpaired electrons elsewhere.", "RPBE has no values, as by our test it relaxed to another structure, or put the unpaired electrons elsewhere."], "structure_in_r²SCAN": {"shape": "One N lies 0.53 Å from a 4-fold site of Si, with 3 Si at 1.87 to 1.88 Å. One Sn lies on a 4-fold site of Si, with 3 Si at 2.54 to 2.55 Å and 1 N at 2.81 Å. Those two atoms are 2.81 Å apart.", "point_group": "C3v", "atoms_Å": {"N#1": "0.000 0.000 0.000", "Si#2": "1.349 0.917 0.920", "Si#3": "-0.920 0.916 -1.349", "Si#4": "-0.917 -1.357 0.916", "Sn#5": "1.616 -1.632 -1.618"}, "largest_force_left_eV/Å": 0.005}, "electrons_in_r²SCAN": {"net_spin_μB": 1, "moments_in_the_atoms'_spheres_μB": {"N#1": 0.1, "Sn#5": 0.22}, "least_gap_within_one_spin_at_the_k_point_eV": 0.68, "energies_of_other_net_spins_above_it_unrelaxed_with_64_sites_and_one_k_point_eV": {"3 μB": 1.23}}, "top_of_the_host's_phonon_bands_in_r²SCAN": "519 cm⁻¹, from the force constants of a perfect cell of 216 sites.", "local_modes": [{"r²SCAN_wavenumber_cm⁻¹": 610, "degeneracy": 2, "split_in_this_cell_into_cm⁻¹": [613, 607], "lies": "17% above the host's phonon bands", "shares_of_its_kinetic_energy": {"N#1": 0.77, "Si#2": 0.07, "Si#3": 0.07, "Si#4": 0.07}, "isotopes_in_r²SCAN": [{"change": "¹⁵N in place of ¹⁴N at N#1", "wavenumber_cm⁻¹": 594, "shift_cm⁻¹": -15.7}], "by_method_with_64_sites_and_one_k_point_cm⁻¹": {"r²SCAN": 587, "HSE06": 614}, "methods'_range_as_%_of_their_mean": 4.4}], "light_atoms_in_r²SCAN": [{"atom": "N#1", "neighbours_Å": {"Si#3": 1.873, "Si#2": 1.873, "Si#4": 1.877}, "principal_axes": [{"axis": "0.69 -0.04 0.73", "force_constant_eV/Å²": 15.8, "own_wavenumber_cm⁻¹": 553, "quartiles_cm⁻¹": [610, 610, 610]}, {"axis": "-0.44 -0.82 0.37", "force_constant_eV/Å²": 15.5, "own_wavenumber_cm⁻¹": 548, "quartiles_cm⁻¹": [610, 610, 610]}, {"axis": "-0.58 0.58 0.58", "force_constant_eV/Å²": 3.34, "own_wavenumber_cm⁻¹": 255, "quartiles_cm⁻¹": [190, 260, 260]}]}], "bonds_by_method_with_64_sites_and_one_k_point_Å": {"mean from N#1 to Si#3, Si#2 and Si#4": {"r²SCAN": 1.892, "HSE06": 1.884}}, "host_crystal": {"primitive_cell_Å": ["0.0000 2.7221 -2.7221", "-2.7221 -2.7221 0.0000", "0.0000 2.7221 2.7221"], "supercell_matrices": {"216 sites": [[-3, -6, -3], [-3, 0, 3], [-3, 0, -3]], "64 sites": [[-2, -4, -2], [-2, 0, 2], [-2, 0, -2]]}}, "run_times": ["r²SCAN relaxation, force constants and local modes, in VASP, in the main cell (216 atoms): 6,291 s on 32 vCPUs (AMD EPYC).", "r²SCAN relaxation and displacements, in VASP, in the small cell (64 atoms): 577 s on 16 vCPUs (AMD EPYC).", "HSE06 relaxation and displacements, in VASP, in the small cell (64 atoms): 546 s on 32 vCPUs (AMD EPYC).", "PBEsol relaxation and displacements, in VASP, in the small cell (64 atoms): 281 s on 16 vCPUs (AMD EPYC).", "RPBE relaxation and displacements, in VASP, in the small cell (64 atoms): 292 s on 16 vCPUs (AMD EPYC).", "r²SCAN single point at another spin, in VASP, in the small cell (64 atoms): 92 s on 16 vCPUs (AMD EPYC)."]}